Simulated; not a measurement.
{"series": "The ideal strength of MnP-type crystals in tension along [0 0 1]", "what_changes": "the crystal", "about": "These values are gathered from the members' own records, and the series may have further members that aren't given here. A pair of members is compared in the methods that have both. The methods disagree on it if two put it in opposite orders, each by more than any stated margin, and it's otherwise too close to tell if one is within that margin. Signs are counted likewise. A percentage is null where the mean size is within the margin. Agreement between methods doesn't show that they're right.", "quantities": [{"quantity": "the peak stress, in GPa", "methods_and_checks": ["The ideal strength is the first peak of the true stress against the engineering strain, along a path that keeps the cell's periodicity and the symmetry that the load leaves. It is an upper bound for a crystal with no defects, and real ones usually fail far below it. Each functional followed its own path in VASP 6.6.1 (a patched build). On the cases calculated so far, the main method missed its check against published measurements, most of them taken from abstracts or at second hand: the limit in tension should be at least the strength of the best whiskers, nanowires and sheets, and was 2.4 times that at the median of 31 axes. But it was over 10% below in 5, mostly fcc metals along [1 1 0], whose measurements are themselves doubtful. Over all, the order was right in 84% of the pairs whose measurements differ by over 30%."], "members": [{"member": "MnP-type NiSi", "note": "The functionals peak at very different strains, so they may not fail in the same way. ", "r2SCAN": 14.9, "RPBE": 13.3}, {"member": "MnP-type NiGe", "r2SCAN": 7.14, "PBEsol": 8.07, "RPBE": 6.59}, {"member": "MnP-type PdSi", "r2SCAN": 11.7, "PBEsol": 11.6, "RPBE": 9.76}, {"member": "MnP-type IrSi", "r2SCAN": 26.8, "PBEsol": 24.5, "RPBE": 23.3}, {"member": "MnP-type PtSi", "note": "In r²SCAN this structure is unstable, or nearly so, even with no load: its lowest phonon is 0.87i THz at Γ, and its stiffness's least eigenvalue 54 GPa. So the values are those of a crystal that may distort only as far as its cell and symmetry allow. The real crystal is stable. ", "r2SCAN": 16.3, "PBEsol": 16.0, "RPBE": 14.2}]}, {"quantity": "the strain at the peak, in per cent", "methods_and_checks": ["The ideal strength is the first peak of the true stress against the engineering strain, along a path that keeps the cell's periodicity and the symmetry that the load leaves. It is an upper bound for a crystal with no defects, and real ones usually fail far below it. Each functional followed its own path in VASP 6.6.1 (a patched build). On the cases calculated so far, the main method missed its check against published measurements, most of them taken from abstracts or at second hand: the limit in tension should be at least the strength of the best whiskers, nanowires and sheets, and was 2.4 times that at the median of 31 axes. But it was over 10% below in 5, mostly fcc metals along [1 1 0], whose measurements are themselves doubtful. Over all, the order was right in 84% of the pairs whose measurements differ by over 30%."], "members": [{"member": "MnP-type NiSi", "note": "The functionals peak at very different strains, so they may not fail in the same way. ", "r2SCAN": 14.0, "RPBE": 14.4}, {"member": "MnP-type NiGe", "r2SCAN": 8.5, "PBEsol": 10.0, "RPBE": 10.0}, {"member": "MnP-type PdSi", "r2SCAN": 15.0, "PBEsol": 15.0, "RPBE": 15.0}, {"member": "MnP-type IrSi", "r2SCAN": 17.5, "PBEsol": 16.2, "RPBE": 16.2}, {"member": "MnP-type PtSi", "note": "In r²SCAN this structure is unstable, or nearly so, even with no load: its lowest phonon is 0.87i THz at Γ, and its stiffness's least eigenvalue 54 GPa. So the values are those of a crystal that may distort only as far as its cell and symmetry allow. The real crystal is stable. ", "r2SCAN": 12.5, "PBEsol": 13.8, "RPBE": 13.8}]}]}